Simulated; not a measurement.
{"material": "P-4m2 InGaP₂(112) [zincblende (110)] on I4₁/amd TiO₂(112)", "family": "junctions of semiconductors and insulators", "design": {"substrate": "TiO2 I4_1/amd", "film": "InGaP2", "fit": 1}, "method": "One abrupt interface between two stoichiometric slabs in vacuum, at 0 K, with the film strained to the substrate. Indices are on the axes of each space group's standard setting. Each crystal was relaxed beforehand in r²SCAN+rVV10 in VASP. The learned potential PET-MAD ranked its faces and endings, and with D3 chose the arrangement, and but for magnetic metals and some other magnets set the film's thinning and inner displacements and each slab's far face, which DFT holds as they are. r²SCAN+rVV10 in our DFT code (PAW, 480 eV, dipole correction) relaxed up to 6 Å on each side of the interface, and the same atoms of each slab alone, for up to three pairs of endings. The values are those of the pair with the highest work of separation less the cost of its two cuts, which is the potential's less what the bare slabs gain in DFT. Band edges are those of the unstrained bulk crystals in HSE06, plus any spin–orbit shift from r²SCAN in VASP, lined up by the atoms' potentials in each slab's middle, and followed to the interface along any field there.", "check_against_measurements": {"summary": "The valence offsets were compared with published measurements on 103 pairs, whatever face was measured, and the conduction offsets on 40, many of them derived from measured gaps. They were 0.91 and 0.93 eV off (root mean square). Half of the valence offsets were within 0.38 eV, but 19 missed by over 1 eV, and the worst by 3.9 eV. Sorted afterwards, those with a face that is said to be made neutral by a partly filled plane, or with a warning of a field, did no better than predicting no change, and those with a gap of over 6 eV were about 1.2 eV off. The work and the dipole are unchecked. About a fifth of the library was added after this comparison: most of its magnets, ordered alloys and semimetals, every crystal of over 24 atoms, and those with Pr, Nd or a noble gas.", "properties": {"valence offset": {"bar": "missed, with a mean error in a change of 0.92 eV, against a bar of 0.35 and 1.76 for predicting no change", "least_change_taken_as_resolved": "0.95 eV"}, "conduction offset": {"bar": "missed, with a mean error in a change of 0.70 eV, against a bar of 0.35 and 1.42 for predicting no change", "least_change_taken_as_resolved": "0.95 eV"}}}, "known_limit": "Our DFT code often warns that a k-mesh, which is shifted off Γ, lacks the crystal's symmetry. For 107 bulk crystals with that warning, the HSE06 gaps were within 0.1 eV of VASP's. Its effect on the slabs is untested.", "warnings": ["InGaP₂ is a small ordered cell, which stands for a crystal whose mixed atoms are usually disordered. Its gap and band edges may differ from a random one's by a few tenths of an eV.", "Nothing tests how far the two crystals would react in time, or whether this interface could be grown. Other faces, endings or oxygen contents can give very different values."], "caution": "Some of these results are doubtful; see the notes after them.", "substrate": {"formula": "TiO2", "space_group": "I4_1/amd", "lattice_lengths_A": [3.785, 3.785, 9.516], "face": "(112)", "cells_in_the_ending": 1, "outer_planes_before_relaxing": "O₂, Ti₂ at 1.0 Å, O₂ at 1.9 Å, O₂ at 2.3 Å", "on_the_relaxed_bare_face": "each element's outermost atom lies at a depth of 0.0 Å for O and 1.0 Å for Ti", "hse06_gap_eV": 3.59, "r2scan_rvv10_gap_without_spin_orbit_coupling_eV": 2.48, "spin_orbit_coupling_included": false, "bare_ionisation_energy_eV": 8.76, "bare_electron_affinity_eV": 5.17}, "film": {"formula": "InGaP2", "space_group": "P-4m2", "lattice_lengths_A": [3.985, 3.985, 5.709], "face": "(112)", "cells_in_the_ending": 1, "outer_planes_before_relaxing": "InGaP₂, InGaP₂ at 2.1 Å", "on_the_relaxed_bare_face": "each element's outermost atom lies at a depth of 0.0 Å for P, 0.7 Å for In and 0.8 Å for Ga", "note": "The lattice lengths are the unstrained crystal's, and the bare levels the strained film's.", "hse06_gap_eV": 1.78, "r2scan_rvv10_gap_without_spin_orbit_coupling_eV": 1.39, "spin_orbit_coupling_included": true, "bare_ionisation_energy_eV": 5.52, "bare_electron_affinity_eV": 3.74}, "fit": "2 cells of InGaP₂(112) on 3 of TiO₂(112), with [1-10] along [11-1], in 87.7 Å² and 232 atoms; the film is strained by +0.1% and −3.1% in the plane and +1.4% along its normal", "values": {"valence_offset_eV": 2.41, "conduction_offset_eV": 0.6, "work_of_separation_J_per_m2": 0.5, "shortest_distance_across_A": 1.65, "interface_dipole_eV": -0.83, "alignment": "staggered (type II), with the lower conduction edge in TiO₂ and the higher valence edge in InGaP₂"}, "standard_errors": {}, "definitions": {"valence_offset_eV": "The film's valence edge less the substrate's.", "conduction_offset_eV": "The film's conduction edge less the substrate's.", "work_of_separation_J_per_m2": "The energy to part the interface into two relaxed slabs, with the film still strained.", "shortest_distance_across_A": "The shortest distance between an atom of the substrate and one of the film.", "interface_dipole_eV": "How far joining raises the film's levels against the substrate's, from where a common vacuum level puts them."}, "search": ["the learned potential PET-MAD, with D3's dispersion, relaxed 32 placings, and has a work of separation of 0.60 J/m² for this one", "TiO₂ ends, before relaxing and in one cell of its face, in O₂, Ti₂ at 1.0 Å, O₂ at 1.9 Å, O₂ at 2.3 Å", "InGaP₂ ends, before relaxing and in one cell of its face, in InGaP₂, InGaP₂ at 2.1 Å", "InGaP₂'s indices are on its ordered cell's axes, and its (112) is the (110) face of its parent zincblende"], "other_endings": [], "bonding": "shortest distance across 1.65 Å (P–O, the film's atom first); contacts within 1.17 times their covalent radii and 0.7 Å of both atoms' shortest: P–O 1.1 per nm² at 1.65 Å, Ga–O 2.3 per nm² at 1.84–1.95 Å, In–O 2.3 per nm² at 2.14–2.26 Å, P–Ti 3.4 per nm² at 2.73–3.08 Å", "structure": {"cell_A": [[0.0, 5.459, 0.0], [-16.06, 0.0, 0.0], [0.0, 0.0, 53.76]], "symbols": "O O Ti Ti O O O O Ti Ti O O O O Ti Ti O O O O Ti Ti O O O O Ti Ti O O O O Ti Ti O O O O Ti Ti O O O O Ti Ti O O O O Ti Ti O O O O Ti Ti O O O O Ti Ti O O O O Ti Ti O O O O Ti Ti O O O O Ti Ti O O O O Ti Ti O O O O Ti Ti O O O O Ti Ti O O O O Ti Ti O O O O Ti Ti O O O O Ti Ti O O O O Ti Ti O O O O Ti Ti O O O O Ti Ti O O O O Ti Ti O O P In Ga P P In Ga P P In Ga P P In Ga P P In Ga P P In Ga P P In Ga P P In Ga P P In Ga P P In Ga P P In Ga P P In Ga P P In Ga P P In Ga P P In Ga P P In Ga P P In Ga P P In Ga P P In Ga P P In Ga P P In Ga P P In Ga P", "substrate_atoms": 144, "positions_from_the_learned_potential_A": [[-6.62, 4.95, 6.72], [-5.43, 2.22, 6.72], [-6.48, 1.0, 7.71], [-5.57, 3.73, 7.71], [-5.29, 0.15, 8.7], [-6.76, 2.88, 8.7], [-9.37, 3.52, 8.96], [-8.03, 0.79, 8.96], [-9.29, 5.18, 9.99], [-8.11, 2.45, 9.99], [-8.02, 4.19, 10.96], [-9.38, 1.46, 10.95], [-6.72, 2.12, 11.34], [-5.33, 4.85, 11.34], [-6.69, 3.83, 12.3], [-5.35, 1.1, 12.3], [-5.35, 2.83, 13.27], [-6.69, 0.1, 13.27], [-9.37, 0.79, 13.66], [-8.03, 3.52, 13.66], [-9.37, 2.52, 14.63], [-8.03, 5.25, 14.63], [-8.03, 1.52, 15.61], [-9.37, 4.25, 15.61], [-6.69, 4.94, 15.99], [-5.35, 2.21, 15.99], [-6.69, 1.21, 16.97], [-5.35, 3.94, 16.97], [-5.35, 0.21, 17.94], [-6.69, 2.94, 17.94], [-9.37, 3.62, 18.33], [-8.03, 0.9, 18.33], [-9.37, 5.35, 19.3], [-8.03, 2.62, 19.3], [-8.04, 4.34, 20.33], [-9.5, 1.65, 20.16], [-6.77, 2.26, 20.7], [-5.38, 5.06, 20.61], [-6.62, 4.07, 21.62], [-5.44, 1.31, 21.59], [-5.17, 3.03, 22.42], [-6.6, 0.29, 22.69], [-9.13, 1.1, 22.63], [-7.73, 3.66, 23.1], [-9.23, 2.81, 23.61], [-8.23, 0.07, 24.0], [-8.8, 1.72, 25.01], [-9.63, 4.51, 24.36], [-1.26, 4.95, 6.72], [-0.08, 2.22, 6.72], [-1.13, 1.0, 7.71], [-0.22, 3.73, 7.71], [-15.99, 0.15, 8.7], [-1.41, 2.88, 8.7], [-4.02, 3.52, 8.96], [-2.67, 0.79, 8.96], [-3.93, 5.18, 9.99], [-2.76, 2.45, 9.99], [-2.67, 4.19, 10.96], [-4.03, 1.46, 10.95], [-1.36, 2.12, 11.34], [-16.04, 4.85, 11.34], [-1.34, 3.83, 12.3], [-0.0, 1.1, 12.3], [-0.0, 2.83, 13.27], [-1.34, 0.1, 13.27], [-4.01, 0.79, 13.66], [-2.68, 3.52, 13.66], [-4.01, 2.52, 14.63], [-2.68, 5.25, 14.63], [-2.68, 1.52, 15.61], [-4.01, 4.25, 15.61], [-1.34, 4.94, 15.99], [-0.0, 2.21, 15.99], [-1.34, 1.21, 16.97], [0.0, 3.94, 16.97], [-0.0, 0.21, 17.94], [-1.34, 2.94, 17.94], [-4.01, 3.62, 18.33], [-2.68, 0.9, 18.33], [-4.01, 5.35, 19.3], [-2.68, 2.62, 19.3], [-2.69, 4.32, 20.37], [-4.0, 1.6, 20.27], [-1.35, 2.28, 20.76], [-0.03, 5.01, 20.72], [-1.39, 4.02, 21.71], [-16.05, 1.28, 21.61], [-0.11, 2.93, 22.78], [-1.12, 0.22, 22.81], [-3.95, 0.87, 23.0], [-2.71, 3.85, 23.18], [-4.0, 2.57, 23.86], [-2.59, 0.15, 23.96], [-2.38, 1.76, 24.82], [-5.22, 2.31, 25.06], [-11.97, 4.95, 6.72], [-10.78, 2.22, 6.72], [-11.83, 1.0, 7.71], [-10.92, 3.73, 7.71], [-10.64, 0.15, 8.7], [-12.11, 2.88, 8.7], [-14.73, 3.52, 8.96], [-13.38, 0.79, 8.96], [-14.64, 5.18, 9.99], [-13.47, 2.45, 9.99], [-13.37, 4.19, 10.96], [-14.73, 1.46, 10.95], [-12.07, 2.12, 11.34], [-10.68, 4.85, 11.34], [-12.04, 3.83, 12.3], [-10.71, 1.1, 12.3], [-10.71, 2.83, 13.27], [-12.04, 0.1, 13.27], [-14.72, 0.79, 13.66], [-13.38, 3.52, 13.66], [-14.72, 2.52, 14.63], [-13.38, 5.25, 14.63], [-13.38, 1.52, 15.61], [-14.72, 4.25, 15.61], [-12.04, 4.94, 15.99], [-10.71, 2.21, 15.99], [-12.04, 1.21, 16.97], [-10.71, 3.94, 16.97], [-10.71, 0.21, 17.94], [-12.04, 2.94, 17.94], [-14.72, 3.62, 18.33], [-13.38, 0.9, 18.33], [-14.72, 5.35, 19.3], [-13.38, 2.62, 19.3], [-13.39, 4.36, 20.31], [-14.77, 1.62, 20.27], [-12.12, 2.27, 20.7], [-10.73, 4.99, 20.69], [-12.04, 4.02, 21.6], [-10.71, 1.27, 21.59], [-10.86, 2.9, 22.65], [-11.89, 0.24, 22.81], [-14.52, 1.05, 22.91], [-13.43, 3.83, 22.98], [-14.61, 2.79, 23.79], [-13.31, 0.17, 24.02], [-13.52, 1.76, 25.08], [-14.84, 4.51, 24.91], [-7.81, 4.41, 47.04], [-5.66, 3.34, 46.38], [-1.72, 3.37, 46.31], [-3.58, 4.63, 46.88], [-1.76, 1.62, 44.77], [-7.7, 0.23, 44.82], [-3.67, 0.24, 44.75], [-5.6, 1.61, 44.59], [-3.74, 4.35, 42.77], [-1.63, 2.98, 42.64], [-5.67, 2.98, 42.65], [-7.58, 4.39, 42.61], [-5.73, 1.61, 40.73], [-3.63, 0.23, 40.64], [-7.65, 0.24, 40.64], [-1.54, 1.62, 40.55], [-7.71, 4.34, 38.69], [-5.61, 2.96, 38.61], [-1.6, 2.97, 38.6], [-3.52, 4.35, 38.52], [-1.66, 1.61, 36.66], [-7.59, 0.23, 36.58], [-3.58, 0.24, 36.57], [-5.5, 1.62, 36.49], [-3.64, 4.34, 34.63], [-1.54, 2.96, 34.54], [-5.57, 2.97, 34.54], [-7.48, 4.35, 34.45], [-5.62, 1.61, 32.59], [-3.53, 0.23, 32.51], [-7.55, 0.24, 32.5], [-9.46, 1.62, 32.42], [-7.62, 4.39, 30.53], [-5.51, 3.02, 30.52], [-1.51, 3.0, 30.5], [-3.41, 4.39, 30.33], [-1.54, 1.65, 28.53], [-7.48, 0.36, 28.44], [-3.47, 0.34, 28.39], [-5.37, 1.73, 28.39], [-3.53, 4.68, 26.28], [-9.47, 3.19, 26.68], [-5.46, 3.28, 26.62], [-7.37, 4.55, 26.31], [-15.84, 4.41, 47.04], [-13.69, 3.34, 46.38], [-9.75, 3.37, 46.31], [-11.61, 4.63, 46.88], [-9.79, 1.62, 44.77], [-15.73, 0.23, 44.82], [-11.7, 0.24, 44.75], [-13.63, 1.61, 44.59], [-11.77, 4.35, 42.77], [-9.66, 2.98, 42.64], [-13.7, 2.98, 42.65], [-15.61, 4.39, 42.61], [-13.76, 1.61, 40.73], [-11.66, 0.23, 40.64], [-15.68, 0.24, 40.64], [-9.57, 1.62, 40.55], [-15.74, 4.34, 38.69], [-13.64, 2.96, 38.61], [-9.63, 2.97, 38.6], [-11.55, 4.35, 38.52], [-9.69, 1.61, 36.66], [-15.62, 0.23, 36.58], [-11.61, 0.24, 36.57], [-13.53, 1.62, 36.49], [-11.67, 4.34, 34.63], [-9.57, 2.96, 34.54], [-13.6, 2.97, 34.54], [-15.51, 4.35, 34.45], [-13.65, 1.61, 32.59], [-11.56, 0.23, 32.51], [-15.58, 0.24, 32.5], [-1.43, 1.62, 32.42], [-15.65, 4.35, 30.54], [-13.56, 2.97, 30.51], [-9.52, 2.96, 30.49], [-11.44, 4.3, 30.41], [-9.66, 1.59, 28.57], [-15.59, 0.17, 28.37], [-11.53, 0.09, 28.42], [-13.43, 1.41, 28.54], [-11.74, 4.42, 26.33], [-1.72, 2.99, 26.45], [-13.28, 2.78, 26.75], [-15.36, 3.96, 26.39]], "relaxed_positions_A": [[-6.62, 4.95, 6.72], [-5.43, 2.22, 6.72], [-6.48, 1.0, 7.71], [-5.57, 3.73, 7.71], [-5.29, 0.15, 8.7], [-6.76, 2.88, 8.7], [-9.37, 3.52, 8.96], [-8.03, 0.79, 8.96], [-9.29, 5.18, 9.99], [-8.11, 2.45, 9.99], [-8.02, 4.19, 10.96], [-9.38, 1.46, 10.95], [-6.72, 2.12, 11.34], [-5.33, 4.85, 11.34], [-6.69, 3.83, 12.3], [-5.35, 1.1, 12.3], [-5.35, 2.83, 13.27], [-6.69, 0.1, 13.27], [-9.37, 0.79, 13.66], [-8.03, 3.52, 13.66], [-9.37, 2.52, 14.63], [-8.03, 5.25, 14.63], [-8.03, 1.52, 15.61], [-9.37, 4.25, 15.61], [-6.69, 4.94, 15.99], [-5.35, 2.21, 15.99], [-6.69, 1.21, 16.97], [-5.35, 3.94, 16.97], [-5.35, 0.21, 17.94], [-6.69, 2.94, 17.94], [-9.37, 3.62, 18.33], [-8.03, 0.9, 18.33], [-9.37, 5.35, 19.3], [-8.03, 2.62, 19.3], [-8.05, 4.34, 20.34], [-9.47, 1.65, 20.18], [-6.75, 2.27, 20.7], [-5.39, 5.06, 20.62], [-6.63, 4.08, 21.61], [-5.43, 1.31, 21.58], [-5.2, 3.03, 22.45], [-6.6, 0.28, 22.71], [-9.14, 1.07, 22.68], [-7.75, 3.67, 23.11], [-9.24, 2.8, 23.63], [-8.24, 0.06, 23.97], [-8.82, 1.72, 25.06], [-9.63, 4.49, 24.41], [-1.26, 4.95, 6.72], [-0.08, 2.22, 6.72], [-1.13, 1.0, 7.71], [-0.22, 3.73, 7.71], [-15.99, 0.15, 8.7], [-1.41, 2.88, 8.7], [-4.02, 3.52, 8.96], [-2.67, 0.79, 8.96], [-3.93, 5.18, 9.99], [-2.76, 2.45, 9.99], [-2.67, 4.19, 10.96], [-4.03, 1.46, 10.95], [-1.36, 2.12, 11.34], [-16.04, 4.85, 11.34], [-1.34, 3.83, 12.3], [0.0, 1.1, 12.3], [0.0, 2.83, 13.27], [-1.34, 0.1, 13.27], [-4.01, 0.79, 13.66], [-2.68, 3.52, 13.66], [-4.01, 2.52, 14.63], [-2.68, 5.25, 14.63], [-2.68, 1.52, 15.61], [-4.01, 4.25, 15.61], [-1.34, 4.94, 15.99], [0.0, 2.21, 15.99], [-1.34, 1.21, 16.97], [0.0, 3.94, 16.97], [0.0, 0.21, 17.94], [-1.34, 2.94, 17.94], [-4.01, 3.62, 18.33], [-2.68, 0.9, 18.33], [-4.01, 5.35, 19.3], [-2.68, 2.62, 19.3], [-2.71, 4.34, 20.36], [-4.02, 1.61, 20.27], [-1.38, 2.29, 20.76], [-0.02, 5.01, 20.72], [-1.37, 4.02, 21.68], [-16.03, 1.31, 21.61], [-0.09, 2.96, 22.77], [-1.16, 0.25, 22.78], [-3.94, 0.89, 22.98], [-2.7, 3.83, 23.25], [-4.01, 2.57, 23.86], [-2.58, 0.15, 23.94], [-2.39, 1.72, 24.88], [-5.21, 2.3, 25.1], [-11.97, 4.95, 6.72], [-10.78, 2.22, 6.72], [-11.83, 1.0, 7.71], [-10.92, 3.73, 7.71], [-10.64, 0.15, 8.7], [-12.11, 2.88, 8.7], [-14.73, 3.52, 8.96], [-13.38, 0.79, 8.96], [-14.64, 5.18, 9.99], [-13.47, 2.45, 9.99], [-13.37, 4.19, 10.96], [-14.73, 1.46, 10.95], [-12.07, 2.12, 11.34], [-10.68, 4.85, 11.34], [-12.04, 3.83, 12.3], [-10.71, 1.1, 12.3], [-10.71, 2.83, 13.27], [-12.04, 0.1, 13.27], [-14.72, 0.79, 13.66], [-13.38, 3.52, 13.66], [-14.72, 2.52, 14.63], [-13.38, 5.25, 14.63], [-13.38, 1.52, 15.61], [-14.72, 4.25, 15.61], [-12.04, 4.94, 15.99], [-10.71, 2.21, 15.99], [-12.04, 1.21, 16.97], [-10.71, 3.94, 16.97], [-10.71, 0.21, 17.94], [-12.04, 2.94, 17.94], [-14.72, 3.62, 18.33], [-13.38, 0.9, 18.33], [-14.72, 5.35, 19.3], [-13.38, 2.62, 19.3], [-13.4, 4.36, 20.32], [-14.74, 1.63, 20.28], [-12.11, 2.29, 20.69], [-10.73, 5.0, 20.68], [-12.05, 4.04, 21.61], [-10.72, 1.29, 21.57], [-10.83, 2.93, 22.63], [-11.91, 0.28, 22.79], [-14.59, 1.0, 22.97], [-13.39, 3.79, 23.03], [-14.6, 2.75, 23.8], [-13.29, 0.15, 24.04], [-13.5, 1.72, 25.12], [-14.86, 4.47, 24.95], [-7.79, 4.38, 47.11], [-5.63, 3.3, 46.45], [-1.69, 3.34, 46.38], [-3.55, 4.6, 46.95], [-1.73, 1.59, 44.84], [-7.67, 0.2, 44.89], [-3.65, 0.21, 44.82], [-5.57, 1.57, 44.66], [-3.71, 4.32, 42.84], [-1.6, 2.95, 42.71], [-5.65, 2.95, 42.72], [-7.56, 4.35, 42.68], [-5.7, 1.57, 40.8], [-3.6, 0.2, 40.71], [-7.62, 0.2, 40.71], [-1.51, 1.58, 40.62], [-7.68, 4.3, 38.76], [-5.58, 2.93, 38.68], [-1.58, 2.93, 38.67], [-3.49, 4.31, 38.59], [-1.64, 1.57, 36.73], [-7.57, 0.2, 36.65], [-3.56, 0.2, 36.64], [-5.47, 1.58, 36.55], [-3.62, 4.3, 34.7], [-1.52, 2.93, 34.61], [-5.54, 2.93, 34.6], [-7.46, 4.31, 34.52], [-5.6, 1.57, 32.66], [-3.5, 0.2, 32.58], [-7.52, 0.2, 32.57], [-9.44, 1.58, 32.49], [-7.6, 4.36, 30.6], [-5.49, 2.99, 30.58], [-1.48, 2.96, 30.56], [-3.38, 4.37, 30.4], [-1.5, 1.63, 28.59], [-7.46, 0.33, 28.49], [-3.44, 0.32, 28.45], [-5.35, 1.71, 28.45], [-3.52, 4.69, 26.35], [-9.43, 3.14, 26.7], [-5.43, 3.27, 26.66], [-7.35, 4.52, 26.36], [-15.82, 4.38, 47.11], [-13.66, 3.3, 46.45], [-9.72, 3.34, 46.38], [-11.58, 4.6, 46.95], [-9.76, 1.59, 44.84], [-15.7, 0.2, 44.89], [-11.68, 0.21, 44.82], [-13.6, 1.57, 44.66], [-11.74, 4.32, 42.84], [-9.63, 2.95, 42.71], [-13.68, 2.95, 42.72], [-15.59, 4.35, 42.68], [-13.73, 1.57, 40.8], [-11.63, 0.2, 40.71], [-15.65, 0.2, 40.71], [-9.54, 1.58, 40.62], [-15.71, 4.3, 38.76], [-13.61, 2.93, 38.68], [-9.61, 2.93, 38.67], [-11.52, 4.31, 38.59], [-9.67, 1.57, 36.73], [-15.6, 0.2, 36.65], [-11.59, 0.2, 36.64], [-13.5, 1.58, 36.55], [-11.65, 4.3, 34.7], [-9.55, 2.93, 34.61], [-13.57, 2.93, 34.6], [-15.49, 4.31, 34.52], [-13.63, 1.57, 32.66], [-11.53, 0.2, 32.58], [-15.55, 0.2, 32.57], [-1.41, 1.58, 32.49], [-15.62, 4.32, 30.6], [-13.54, 2.92, 30.56], [-9.5, 2.92, 30.55], [-11.42, 4.26, 30.47], [-9.65, 1.56, 28.63], [-15.57, 0.1, 28.4], [-11.49, 0.03, 28.46], [-13.41, 1.36, 28.59], [-11.71, 4.38, 26.37], [-1.72, 2.97, 26.47], [-13.28, 2.73, 26.78], [-15.35, 3.88, 26.41]], "largest_force_eV_per_A": 0.06}, "notes_on_the_results": {"warnings": ["The slab of TiO₂ carries a field, by which its levels are put 0.30 eV lower at the interface than in its middle. The values are less sure for that.", "The joined cell has next to no gap in r²SCAN, so the offsets depend on how the states there are filled.", "The joined cell has rearranged, moving an atom of O in TiO₂ by 2.5 Å, and another search could end elsewhere.", "The crystals have begun to react or mix, and the values include that. These atoms have lost at least half of their shortest bonds to their own crystal, and are bonded to the other: 1 O of TiO₂ (from Ti to Ga)."]}, "run_times": ["structure search with the learned potential PET-MAD and D3 (232 atoms): 533 s on 16 vCPUs (Intel Xeon).", "r²SCAN+rVV10 potentials and edges of a bulk crystal in our DFT code, 2 runs (4 to 6 atoms): 5 to 7 s each on 16 vCPUs (AMD EPYC, Intel Xeon).", "HSE06 band edges of a bulk crystal in our DFT code, 2 runs (4 to 6 atoms): 8 s each on 16 vCPUs (AMD EPYC).", "r²SCAN+rVV10 relaxation of a slab in our DFT code, 3 runs (88 to 232 atoms): 136 to 1,418 s each on 16 vCPUs (Intel Xeon).", "r²SCAN+rVV10 single point of a slab in our DFT code, 3 runs (88 to 232 atoms): 45 to 253 s each on 16 vCPUs (AMD EPYC, Intel Xeon)."]}